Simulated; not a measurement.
{"film": "amorphous In–Sn–Zn oxide (In:Sn:Zn = 4:1:1)", "defect": "an oxygen vacancy", "series": "Oxygen vacancies in amorphous In–Sn–Zn oxide (In:Sn:Zn = 4:1:1), from site to site", "method": "Plane-wave PAW DFT in our DFT code, at the one k-point (¼, ¼, ¼) and at the film's own fixed lattice. r²SCAN found the structures, with the middle of a smooth cutoff at 330 eV in the searches and then at 540 eV. HSE06, DD-PBE0 and HISS are single points at those structures, at 510 eV. DD-PBE0 has 1/ε∞ = 0.248 of exact exchange, by the film's calculated ε∞, and HISS is a double range-separated hybrid. An even number of electrons was relaxed without spin, and then tested for a lower magnetic state in r²SCAN, but in the hybrids only at saddles with a narrow gap. \"HSE06, relaxed\" is no single point, but has each structure converged again in HSE06. At each charge DFT relaxed starting structures about the site, and for a full shell that stayed there a learned potential proposed more. The lowest form at the site was taken, which needn't be the lowest in the cell. Where hops were searched, it then settled, step by step, into any lower minimum that it reaches with its electrons kept, either over less than 0.2 eV or, if that minimum is no hop away, by a way no higher than its lowest hop. Values are for the settled form unless they say otherwise. A vacancy lies at that O site of the perfect film which is left over when all O are matched to those by the least movement, so it can move while trapped electrons stay on some of the same metals. An ionised one often settles at another site, and its main level then includes that move. Annealing, which wasn't done, would let an ionised one find lower sites and the glass close up further about it, and so raise its levels. Where no other start held two electrons, some moved metals or an O by 1 to 3 Å to make room for them, and how fast such a form arises is unknown. A hop moves an O or H by over 1.5 Å to another site, or changes what an H is bonded to. It keeps any trapped electrons at every minimum and saddle on its way, and in r²SCAN has a barrier back of at least 0.15 eV. Its barrier is r²SCAN's highest saddle over the start, with no zero-point energy or correction for images. Where it has several, those within 0.1 eV of that one were tested too, and some lower ones, as where its prefactor is large. Its rate adds the waiting time over any of them that lengthens the wait by a quarter or more in some method. An untested one may still be the slowest. A rate is along that one way, and counts no time in any minimum but the start. A hop's end may fall further. A single hop may be undone, so these aren't the activation energies of diffusion. Climbing-image nudged elastic bands (NEBs) ran towards the likeliest neighbouring minima. A saddle was sought at each hump, and any that converged was relaxed down both sides, until saddles, or NEBs with no hump, joined the two ends, or a few rounds had run. The lowest hops found are given, with each sort of end in turn. Rates are from harmonic transition-state theory with quantum modes and no thermal expansion, times Skodje and Truhlar's tunnelling factor for a parabolic barrier. A prefactor is one saddle's rate divided by exp(−barrier/kT), so it includes the zero-point energy, which the barrier leaves out. Every method's rate has r²SCAN's prefactor, in which any other mode within 15 cm⁻¹ of zero counts as 15. The modes are the whole cell's, at the lower cutoff. Structures and charges are r²SCAN's. A metal counts as bonded to O and to H within 2.65 and 2.45 Å for In, 2.6 and 2.35 Å for Sn and 2.5 and 2.25 Å for Zn. A bond to O is broken or made if it passes that by 0.15 Å on both sides. Coordinates are in Å from the O, the vacant site, the H or the middle of two H.", "film's_making": "The film is modelled by 6 cubic and periodic cells of 150 atoms, with no surface and no hydrogen of their own. They're fully oxidised (In at +3, Sn at +4, Zn at +2), so no cation dopes them, and they have no carriers. A learned potential cooled each from a melt, at 30 K/ps from 1,900 to 700 K, at no pressure. Its cations began mixed at random, and cells so small can't show whether they would separate. r²SCAN relaxed the cells to zero pressure, though a cube keeps a shear stress, mostly of 1 to 2 GPa, and aged them: it put a vacancy (neutral, and +2) or a proton at each O, or a hydride beside each metal atom, relaxed, undid that and relaxed again, and kept forms that were over 0.04 eV lower with no O–O or metal–metal bond. A wider search can still find lower ones. A sputtered or ALD film isn't made so, and its structure may differ.", "known_errors": "A random sample of defects was repeated, across some tens of amorphous oxides of In or Sn with various other cations. At the same structures, 55 r²SCAN barriers differed in VASP by 0.04 eV (root mean square; 5% of their mean). Against the RPA at the same structures, 227 barriers differed by 14% of their mean in r²SCAN, 8% in HSE06, 7% in DD-PBE0 and 18% in HISS (root mean squares). On average r²SCAN's were 7% lower, and HISS's 7% higher. The following tests are of the same methods in amorphous In–Ga–Zn oxides, and not in this film. At 34 sites r²SCAN's search was repeated with twice the effort and another seed. Of their 50 lowest barriers, 37 stayed within 0.05 eV. The rest moved by a median of 24%, and three several-fold, mostly as the defect began in another form. At the full cutoff and with opposite finite differences, 12 hops' r²SCAN prefactors moved by 0.08 of a decade (root mean square; 20%), but the harmonic approximation itself wasn't tested. Converged again in cells eight times as large, in r²SCAN at the lower cutoff, 61 barriers moved by 0.10 eV (root mean square; 12% of their mean), and most where the defect rearranges the film widely. Nine more had saddles whose filled level lay over r²SCAN's conduction edge or within 0.3 eV of it, and at least four of those ionised. Even with their electrons kept at the defect, the nine fell by 25% on average (17% in HSE06 at those structures), and two by over 75%. ", "lab_check": "Nothing that this method gives for defects in this film has been checked against measurements. Against six measured amorphous oxides with Sn or Mg, HSE06's gaps were on average 31% too narrow, and HISS's and DD-PBE0's 12 and 15% off (root mean squares). What follows is of the same method in oxides of In, Ga and Zn alone. We found no measured barrier or rate that is known to be this defect's, so these values are unchecked. Models of films' anneals and transistors' drift that were built on like calculations have missed their tests against measurements.", "cell": {"atoms": "In40 Sn10 Zn10 O90", "side_Å": 12.62, "film's_density_g/cm³": 6.72}, "site": "cell 5, site 71 (InZn2), an O that was chosen at random, apart from its cell's others", "charges": [{"charge": "+2", "start": {"vacant_O_site_in_the_perfect_film": {"its_metals_(and_how_many_O_each_has)": "Zn at 1.90 Å (4 O), Zn at 1.94 Å (4 O), In at 2.04 Å (5 O)", "Bader_charge_e": -1.26, "electron's_potential_energy_over_the_mean_at_O_eV": 0.65}}, "search": "20 relaxations at neighbouring places, 48 NEBs and 56 saddles", "hops": [{"hop": "the vacancy moves", "saddles_on_the_way": 5, "at_the_highest": "a rearrangement on the way", "film's_change": {"furthest_move": "O by 1.62 Å", "move_over_0.5_Å": "5 O and 3 Zn", "bonds_broken": "2 In–O, 1 Sn–O and 3 Zn–O", "bonds_made": "4 In–O and 4 Zn–O"}, "saddle": {"its_unstable_mode_moves_most": "O", "moving_O's_metals": "Zn at 1.89 Å (4 O), In at 1.99 Å (4 O)", "atoms_within_3.5_Å_of_the_moving_O_xyz": "O 0.00 0.00 0.00; Zn -0.52 -1.80 0.24; In 1.15 1.27 -1.01; In -0.87 0.36 2.62; O -1.91 1.63 1.34; O -1.01 -1.77 2.19; O -2.43 -1.88 -0.36; In -2.52 -0.43 -1.82; O 1.91 1.69 1.94; O 0.27 -3.21 -0.90; O 0.16 3.07 -1.33", "imaginary_wavenumber_cm⁻¹": 101}, "end": {"metals_about_the_emptied_site": "In2Zn"}, "end_over_the_start_eV": {"r²SCAN": 0.1, "HSE06": 0.02, "DD-PBE0": 0.04, "HISS": 0.05, "HSE06, relaxed": 0.01}, "barrier_eV": {"r²SCAN": 0.46, "HSE06": 0.46, "DD-PBE0": 0.47, "HISS": 0.55, "HSE06, relaxed": 0.45}, "barrier's_range_across_methods": {"eV": 0.1, "percent_of_their_mean": 21}, "zero-point_change_eV": -0.04, "other_saddles_that_slow_it": [{"over_r²SCAN's_highest_eV": {"r²SCAN": -0.02, "HSE06": 0.01, "DD-PBE0": 0.01, "HISS": 0.05}, "imaginary_wavenumber_cm⁻¹": 92, "zero-point_change_eV": -0.05, "prefactor_THz": {"100 °C": 89.0, "250 °C": 80.0, "400 °C": 76.0}}, {"over_r²SCAN's_highest_eV": {"r²SCAN": -0.02, "HSE06": -0.02, "DD-PBE0": -0.02, "HISS": -0.02}, "imaginary_wavenumber_cm⁻¹": 39, "zero-point_change_eV": -0.04, "prefactor_THz": {"100 °C": 160.0, "250 °C": 150.0, "400 °C": 150.0}}], "rates": {"100 °C": {"prefactor_THz": 81.0, "log10_of_the_rate_per_second": {"r²SCAN": 7.4, "HSE06": 7.4, "DD-PBE0": 7.2, "HISS": 5.8, "HSE06, relaxed": 7.5}, "range_in_decades": 1.7}, "250 °C": {"prefactor_THz": 76.0, "log10_of_the_rate_per_second": {"r²SCAN": 9.2, "HSE06": 9.1, "DD-PBE0": 9.0, "HISS": 8.0, "HSE06, relaxed": 9.2}, "range_in_decades": 1.2}, "400 °C": {"prefactor_THz": 74.0, "log10_of_the_rate_per_second": {"r²SCAN": 10.1, "HSE06": 10.1, "DD-PBE0": 10.0, "HISS": 9.2, "HSE06, relaxed": 10.1}, "range_in_decades": 0.9}}, "notes": ["Its rates count the other saddles given too, while the barrier and the prefactor beside them are those of r²SCAN's highest alone. A height over it is from single points at both saddles, as the search left them, with spin tested only at a narrow gap. Relaxed HSE06 takes HSE06's."]}, {"hop": "the vacancy moves", "saddles_on_the_way": 4, "film's_change": {"furthest_move": "O by 3.06 Å", "move_over_0.5_Å": "15 O, 3 Zn and 2 In", "bonds_broken": "7 In–O, 2 Sn–O and 5 Zn–O", "bonds_made": "11 In–O, 1 Sn–O and 6 Zn–O"}, "saddle": {"its_unstable_mode_moves_most": "O", "moving_O's_metals": "Zn at 2.04 Å (4 O), In at 2.10 Å (5 O), Sn at 2.28 Å (6 O)", "atoms_within_3.5_Å_of_the_moving_O_xyz": "O 0.00 0.00 0.00; Zn 1.04 -1.74 -0.26; In -0.56 1.01 -1.75; Sn 1.04 -0.17 2.02; O 0.40 -2.15 1.54; O 2.56 -0.72 0.78; O -0.66 0.61 2.87; O 1.89 1.21 -2.08; Zn -2.26 -2.06 -0.20; O -0.30 2.91 -0.99; Zn 3.04 0.53 -0.63; Zn 1.30 2.95 0.14; O 1.63 -1.89 -2.08", "imaginary_wavenumber_cm⁻¹": 48}, "end": {"metals_about_the_emptied_site": "InSnZn"}, "end_over_the_start_eV": {"r²SCAN": 0.13, "HSE06": 0.05, "DD-PBE0": 0.06, "HISS": -0.08, "HSE06, relaxed": 0.03}, "barrier_eV": {"r²SCAN": 1.05, "HSE06": 1.06, "DD-PBE0": 1.07, "HISS": 1.13, "HSE06, relaxed": 1.05}, "barrier's_range_across_methods": {"eV": 0.08, "percent_of_their_mean": 8}, "zero-point_change_eV": -0.03, "other_saddles_that_slow_it": [{"over_r²SCAN's_highest_eV": {"r²SCAN": -0.14, "HSE06": -0.18, "DD-PBE0": -0.18, "HISS": -0.26}, "imaginary_wavenumber_cm⁻¹": 103, "zero-point_change_eV": 0.0, "prefactor_THz": {"100 °C": 13.0, "250 °C": 15.0, "400 °C": 15.0}}], "rates": {"100 °C": {"prefactor_THz": 77.0, "log10_of_the_rate_per_second": {"r²SCAN": -0.3, "HSE06": -0.4, "DD-PBE0": -0.5, "HISS": -1.4, "HSE06, relaxed": -0.3}, "range_in_decades": 1.1}, "250 °C": {"prefactor_THz": 72.0, "log10_of_the_rate_per_second": {"r²SCAN": 3.7, "HSE06": 3.6, "DD-PBE0": 3.6, "HISS": 2.9, "HSE06, relaxed": 3.7}, "range_in_decades": 0.8}, "400 °C": {"prefactor_THz": 69.0, "log10_of_the_rate_per_second": {"r²SCAN": 5.8, "HSE06": 5.9, "DD-PBE0": 5.8, "HISS": 5.3, "HSE06, relaxed": 5.9}, "range_in_decades": 0.6}}, "notes": ["Its rates count the other saddle given too, while the barrier and the prefactor beside them are those of r²SCAN's highest alone. A height over it is from single points at both saddles, as the search left them, with spin tested only at a narrow gap. Relaxed HSE06 takes HSE06's."]}, {"hop": "the vacancy moves", "saddles_on_the_way": 5, "film's_change": {"furthest_move": "O by 2.73 Å", "move_over_0.5_Å": "12 O, 4 Zn and 4 In", "bonds_broken": "7 In–O, 1 Sn–O and 4 Zn–O", "bonds_made": "12 In–O and 3 Zn–O"}, "saddle": {"its_unstable_mode_moves_most": "O", "moving_O's_metals": "Zn at 1.85 Å (3 O), Zn at 1.99 Å (4 O)", "atoms_within_3.5_Å_of_the_moving_O_xyz": "O 0.00 0.00 0.00; Zn -1.55 0.07 1.01; Zn 1.82 -0.17 0.79; In -0.10 -2.69 0.91; O 2.65 0.07 -1.04; In 0.24 2.86 -0.65; O -2.98 -0.40 -0.27; O 1.45 -1.60 2.13; In 1.71 -1.46 -2.08; In -1.78 -1.57 -2.00; O 1.60 -2.68 -0.32; O -2.03 0.32 -2.75; O 1.07 2.95 1.48; O -2.02 0.06 2.83", "imaginary_wavenumber_cm⁻¹": 162}, "end": {"metals_about_the_emptied_site": "In3Zn"}, "end_over_the_start_eV": {"r²SCAN": 0.73, "HSE06": 0.75, "DD-PBE0": 0.76, "HISS": 0.82, "HSE06, relaxed": 0.74}, "barrier_eV": {"r²SCAN": 1.58, "HSE06": 1.76, "DD-PBE0": 1.77, "HISS": 1.99, "HSE06, relaxed": 1.74}, "barrier's_range_across_methods": {"eV": 0.41, "percent_of_their_mean": 23}, "zero-point_change_eV": -0.07, "rates": {"100 °C": {"prefactor_THz": 470.0, "log10_of_the_rate_per_second": {"r²SCAN": -6.6, "HSE06": -9.1, "DD-PBE0": -9.2, "HISS": -12.2, "HSE06, relaxed": -8.8}, "range_in_decades": 5.5}, "250 °C": {"prefactor_THz": 390.0, "log10_of_the_rate_per_second": {"r²SCAN": -0.6, "HSE06": -2.3, "DD-PBE0": -2.4, "HISS": -4.5, "HSE06, relaxed": -2.2}, "range_in_decades": 3.9}, "400 °C": {"prefactor_THz": 360.0, "log10_of_the_rate_per_second": {"r²SCAN": 2.8, "HSE06": 1.4, "DD-PBE0": 1.3, "HISS": -0.3, "HSE06, relaxed": 1.5}, "range_in_decades": 3.1}}}]}, {"charge": "0", "start": {"vacant_O_site_in_the_perfect_film": {"its_metals_(and_how_many_O_each_has)": "Zn at 1.90 Å (4 O), Zn at 1.94 Å (4 O), In at 2.04 Å (5 O)", "Bader_charge_e": -1.26, "electron's_potential_energy_over_the_mean_at_O_eV": 0.65}, "trapped_electrons": {"of_the_highest_filled_level": "In with 4 O has 21% (and gains 0.68 e), Zn with 3 O has 18% (and gains 0.36 e)", "closest_of_those_metals": "In–Zn at 2.71 Å, against 3.49 in the perfect film"}}, "search": "15 relaxations at neighbouring places, 21 NEBs and 24 saddles", "ionising": "It can give electrons to the conduction band. In r²SCAN the lowest such way found has its top 0.42 eV over the start. That is only an upper bound, and has no rate, since the band lies well over its true edge at this k-point.", "hops": "None with a converged saddle and its electrons trapped all the way was found within about 3.5 eV, which doesn't show that there is none.", "notes": ["The search went on past any minimum in which its electrons stayed on the same two metals, or in the same lone pair of a Sn, Sb or Ge, and counted that as its own site."]}], "note_on_the_runs": "A run of rough relaxations has up to four, with the time of all and the steps of the longest.", "run_times": ["rough r²SCAN relaxations of a search, in our DFT code, 11 runs (149 atoms): 220 to 1,079 s each on 4 vCPUs (AMD EPYC, Intel Xeon).", "rough r²SCAN bands, with their saddles and descents, in our DFT code, 69 runs (149 atoms): 175 to 5,915 s each on 4 vCPUs (AMD EPYC, AMD EPYC 9755, Intel Xeon).", "r²SCAN saddle search and single point, in our DFT code, 5 runs (149 atoms): 256 to 1,029 s each on 8 vCPUs (AMD EPYC, Intel Xeon).", "single points in HSE06, DD-PBE0, HISS, with the search for lower states, in our DFT code, 6 runs (149 atoms): 35 to 58 s each on one H100.", "HSE06 saddle search and single point, in our DFT code, 3 runs (149 atoms): 35 to 42 s each on one H100.", "r²SCAN relaxation and single point, in our DFT code, 3 runs (149 atoms): 327 to 539 s each on 8 vCPUs (Intel Xeon).", "HSE06 relaxation and single point, in our DFT code, 3 runs (149 atoms): 21 to 31 s each on one H100.", "the whole cell's rough r²SCAN force constants, by finite differences, in our DFT code, 7 runs (149 atoms): 133 to 179 s each on one H100.", "single points in r²SCAN, HSE06, DD-PBE0, HISS, with the search for lower states, in our DFT code, 5 runs (149 atoms): 37 to 54 s each on one H100."]}